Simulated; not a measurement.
{"series": "Ordered monolayers: R–OH → RO* + ½ H₂; bare Ni(111); 3.85 molecules per nm²", "what_changes": "the tail", "about": "These values are gathered from the members' own records, and the series may have further members that aren't given here. A pair of members is compared in the methods that have both. The methods disagree on it if two put it in opposite orders, each by more than any stated margin, and it's otherwise too close to tell if one is within that margin. Signs are counted likewise. A percentage is null where the mean size is within the margin. Agreement between methods doesn't show that they're right.", "quantities": [{"quantity": "the energy of the equation, per molecule, in eV", "methods_and_checks": ["Plane-wave PAW DFT in VASP 6.6.1, at 0 K with no vibrations. rev-vdW-DF2 relaxed the structures, and r²SCAN+rVV10, optB88-vdW and BEEF-vdW are single points on those. These calculations missed our marks against measured monolayers, as their changes of work function are off by 69 to 87%, mostly too negative, and their energies are unchecked. A second, harder search of 55 random layers found a packing over 0.1 eV lower for 3 of them, by up to 0.3 eV (16%). It moved their changes of work function, which depend strongly on the packing, by about 0.14 eV (12%) on average, and by up to 1.6 eV."], "members": [{"member": "R = butyl", "rev-vdW-DF2": -0.87, "r²SCAN+rVV10": -1.21, "optB88-vdW": -1.03, "BEEF-vdW": -0.49}, {"member": "R = phenyl", "note": "A ring has leant over, and binds the metal through its own carbons, so its values are unlike an upright layer's, which in BEEF-vdW is often the lower.", "rev-vdW-DF2": -1.19, "r²SCAN+rVV10": -1.48, "optB88-vdW": -1.2, "BEEF-vdW": -0.37}, {"member": "R = octyl", "rev-vdW-DF2": -1.21, "r²SCAN+rVV10": -1.55, "optB88-vdW": -1.5, "BEEF-vdW": -0.75}], "agreement": {"margin": 0.1, "all methods": {"on_each_member's_sign": {"agree": 3, "disagree": 0}, "on_each_pair's_order": {"agree": 1, "disagree": 1, "too_close_to_tell": 1}}, "r²SCAN+rVV10 against rev-vdW-DF2": {"on_each_member's_sign": {"agree": 3, "disagree": 0}, "on_each_pair's_order": {"agree": 2, "disagree": 0, "too_close_to_tell": 1}, "mean_difference": -0.323, "mean_absolute_difference_as_percent_of_the_mean_size": 29.7, "mean_absolute_difference_in_changes_between_members_as_percent_of_their_mean_size": 14.7}, "optB88-vdW against rev-vdW-DF2": {"on_each_member's_sign": {"agree": 3, "disagree": 0}, "on_each_pair's_order": {"agree": 2, "disagree": 0, "too_close_to_tell": 1}, "mean_difference": -0.153, "mean_absolute_difference_as_percent_of_the_mean_size": 14.1, "mean_absolute_difference_in_changes_between_members_as_percent_of_their_mean_size": 82.4}, "BEEF-vdW against rev-vdW-DF2": {"on_each_member's_sign": {"agree": 3, "disagree": 0}, "on_each_pair's_order": {"agree": 1, "disagree": 1, "too_close_to_tell": 1}, "mean_difference": 0.553, "mean_absolute_difference_as_percent_of_the_mean_size": 50.8, "mean_absolute_difference_in_changes_between_members_as_percent_of_their_mean_size": 129.4}}}, {"quantity": "the change of work function, in eV", "methods_and_checks": ["Plane-wave PAW DFT in VASP 6.6.1, at 0 K with no vibrations. rev-vdW-DF2 relaxed the structures, and r²SCAN+rVV10, optB88-vdW and BEEF-vdW are single points on those. These calculations missed our marks against measured monolayers, as their changes of work function are off by 69 to 87%, mostly too negative, and their energies are unchecked. A second, harder search of 55 random layers found a packing over 0.1 eV lower for 3 of them, by up to 0.3 eV (16%). It moved their changes of work function, which depend strongly on the packing, by about 0.14 eV (12%) on average, and by up to 1.6 eV."], "members": [{"member": "R = butyl", "rev-vdW-DF2": -1.91, "r²SCAN+rVV10": -1.61, "optB88-vdW": -1.88, "BEEF-vdW": -1.75}, {"member": "R = phenyl", "note": "A ring has leant over, and binds the metal through its own carbons, so its values are unlike an upright layer's, which in BEEF-vdW is often the lower.", "rev-vdW-DF2": -1.44, "r²SCAN+rVV10": -1.25, "optB88-vdW": -1.4, "BEEF-vdW": -1.24}, {"member": "R = octyl", "rev-vdW-DF2": -1.93, "r²SCAN+rVV10": -1.67, "optB88-vdW": -1.89, "BEEF-vdW": -1.77}], "agreement": {"margin": 0.3, "all methods": {"on_each_member's_sign": {"agree": 3, "disagree": 0}, "on_each_pair's_order": {"agree": 2, "disagree": 0, "too_close_to_tell": 1}}, "r²SCAN+rVV10 against rev-vdW-DF2": {"on_each_member's_sign": {"agree": 3, "disagree": 0}, "on_each_pair's_order": {"agree": 2, "disagree": 0, "too_close_to_tell": 1}, "mean_difference": 0.25, "mean_absolute_difference_as_percent_of_the_mean_size": 14.2, "mean_absolute_difference_in_changes_between_members_as_percent_of_their_mean_size": 22.4}, "optB88-vdW against rev-vdW-DF2": {"on_each_member's_sign": {"agree": 3, "disagree": 0}, "on_each_pair's_order": {"agree": 2, "disagree": 0, "too_close_to_tell": 1}, "mean_difference": 0.0367, "mean_absolute_difference_as_percent_of_the_mean_size": 2.1, "mean_absolute_difference_in_changes_between_members_as_percent_of_their_mean_size": 2.0}, "BEEF-vdW against rev-vdW-DF2": {"on_each_member's_sign": {"agree": 3, "disagree": 0}, "on_each_pair's_order": {"agree": 2, "disagree": 0, "too_close_to_tell": 1}, "mean_difference": 0.173, "mean_absolute_difference_as_percent_of_the_mean_size": 9.8, "mean_absolute_difference_in_changes_between_members_as_percent_of_their_mean_size": 8.2}}}]}